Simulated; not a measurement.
{"series": "Diffusion of Sc along grain boundaries of Ir (fcc)", "what_changes": "the boundary", "about": "These values are gathered from the members' own records, and the series may have further members that aren't given here. A pair of members is compared in the methods that have both. The methods disagree on it if two put it in opposite orders, each by more than any stated margin, and it's otherwise too close to tell if one is within that margin. Signs are counted likewise. A percentage is null where the mean size is within the margin. Agreement between methods doesn't show that they're right.", "quantities": [{"quantity": "activation energy in the easiest direction, in eV", "methods_and_checks": ["r²SCAN forms and saddles in the DFT code, from a learned potential's search, with the other methods as single points on those structures, scaled to their own lattices. They're at 0 K, with one defect in a small periodic cell. Each activation energy counts from the lowest state in its own cell, so a boundary that binds the mover can have a higher one than the crystal and still carry more. H, B, C, N and O were made to travel only as interstitials. This sort missed its lab check, of activation energies in metals. Differences between guests in one metal were off by 0.41 eV, or 148% of their measured size. Differences between metals' self-diffusion were off by 0.50 eV, or 54% of their measured size. Most guests' measurements are of the triple product, which includes segregation, and were compared with the route's top over the guest in the perfect crystal. The median of three of our higher-energy boundaries stood for a polycrystal. Each was taken in its easiest direction, though a real polycrystal needs the harder ones too."], "members": [{"member": "Σ11 (113)[1-10] symmetric tilt boundary", "r²SCAN": 2.89, "PBEsol": 3.1, "RPBE": 2.7}, {"member": "Σ5 (210)[001] symmetric tilt boundary", "r²SCAN": 2.93, "PBEsol": 3.1, "RPBE": 2.72}, {"member": "Σ5 (310)[001] symmetric tilt boundary", "r²SCAN": 3.29, "PBEsol": 3.29, "RPBE": 3.05}], "agreement": {"margin": 0.05, "all methods": {"on_each_member's_sign": {"agree": 3, "disagree": 0}, "on_each_pair's_order": {"agree": 2, "disagree": 0, "too_close_to_tell": 1}}, "PBEsol against r²SCAN": {"on_each_member's_sign": {"agree": 3, "disagree": 0}, "on_each_pair's_order": {"agree": 2, "disagree": 0, "too_close_to_tell": 1}, "mean_difference": 0.127, "mean_absolute_difference_as_percent_of_the_mean_size": 4.2, "mean_absolute_difference_in_changes_between_members_as_percent_of_their_mean_size": 52.5}, "RPBE against r²SCAN": {"on_each_member's_sign": {"agree": 3, "disagree": 0}, "on_each_pair's_order": {"agree": 2, "disagree": 0, "too_close_to_tell": 1}, "mean_difference": -0.213, "mean_absolute_difference_as_percent_of_the_mean_size": 7.0, "mean_absolute_difference_in_changes_between_members_as_percent_of_their_mean_size": 12.5}}}, {"quantity": "segregation energy of the lowest state, in eV (negative where it's bound)", "methods_and_checks": ["r²SCAN forms and saddles in the DFT code, from a learned potential's search, with the other methods as single points on those structures, scaled to their own lattices. They're at 0 K, with one defect in a small periodic cell. Each activation energy counts from the lowest state in its own cell, so a boundary that binds the mover can have a higher one than the crystal and still carry more. H, B, C, N and O were made to travel only as interstitials. This sort missed its lab check, of activation energies in metals. Differences between guests in one metal were off by 0.41 eV, or 148% of their measured size. Differences between metals' self-diffusion were off by 0.50 eV, or 54% of their measured size. Most guests' measurements are of the triple product, which includes segregation, and were compared with the route's top over the guest in the perfect crystal. The median of three of our higher-energy boundaries stood for a polycrystal. Each was taken in its easiest direction, though a real polycrystal needs the harder ones too."], "members": [{"member": "Σ11 (113)[1-10] symmetric tilt boundary", "r²SCAN": -0.28, "PBEsol": -0.3, "RPBE": -0.29}, {"member": "Σ5 (210)[001] symmetric tilt boundary", "r²SCAN": -0.77, "PBEsol": -0.81, "RPBE": -0.79}, {"member": "Σ5 (310)[001] symmetric tilt boundary", "r²SCAN": -1.07, "PBEsol": -1.12, "RPBE": -1.06}], "agreement": {"margin": 0.05, "all methods": {"on_each_member's_sign": {"agree": 3, "disagree": 0}, "on_each_pair's_order": {"agree": 3, "disagree": 0}}, "PBEsol against r²SCAN": {"on_each_member's_sign": {"agree": 3, "disagree": 0}, "on_each_pair's_order": {"agree": 3, "disagree": 0}, "mean_difference": -0.0367, "mean_absolute_difference_as_percent_of_the_mean_size": 5.2, "mean_absolute_difference_in_changes_between_members_as_percent_of_their_mean_size": 3.8}, "RPBE against r²SCAN": {"on_each_member's_sign": {"agree": 3, "disagree": 0}, "on_each_pair's_order": {"agree": 3, "disagree": 0}, "mean_difference": -0.00667, "mean_absolute_difference_as_percent_of_the_mean_size": 1.9, "mean_absolute_difference_in_changes_between_members_as_percent_of_their_mean_size": 3.8}}}, {"quantity": "activation energy in the easiest direction less the perfect crystal's, in eV", "methods_and_checks": ["r²SCAN forms and saddles in the DFT code, from a learned potential's search, with the other methods as single points on those structures, scaled to their own lattices. They're at 0 K, with one defect in a small periodic cell. Each activation energy counts from the lowest state in its own cell, so a boundary that binds the mover can have a higher one than the crystal and still carry more. H, B, C, N and O were made to travel only as interstitials. This sort missed its lab check, of activation energies in metals. Differences between guests in one metal were off by 0.41 eV, or 148% of their measured size. Differences between metals' self-diffusion were off by 0.50 eV, or 54% of their measured size. Most guests' measurements are of the triple product, which includes segregation, and were compared with the route's top over the guest in the perfect crystal. The median of three of our higher-energy boundaries stood for a polycrystal. Each was taken in its easiest direction, though a real polycrystal needs the harder ones too."], "members": [{"member": "Σ11 (113)[1-10] symmetric tilt boundary", "r²SCAN": -1.29, "PBEsol": -1.44, "RPBE": -1.21}, {"member": "Σ5 (210)[001] symmetric tilt boundary", "r²SCAN": -1.25, "PBEsol": -1.44, "RPBE": -1.18}, {"member": "Σ5 (310)[001] symmetric tilt boundary", "r²SCAN": -0.89, "PBEsol": -1.25, "RPBE": -0.86}], "agreement": {"margin": 0.05, "all methods": {"on_each_member's_sign": {"agree": 3, "disagree": 0}, "on_each_pair's_order": {"agree": 2, "disagree": 0, "too_close_to_tell": 1}}, "PBEsol against r²SCAN": {"on_each_member's_sign": {"agree": 3, "disagree": 0}, "on_each_pair's_order": {"agree": 2, "disagree": 0, "too_close_to_tell": 1}, "mean_difference": -0.233, "mean_absolute_difference_as_percent_of_the_mean_size": 20.4, "mean_absolute_difference_in_changes_between_members_as_percent_of_their_mean_size": 52.5}, "RPBE against r²SCAN": {"on_each_member's_sign": {"agree": 3, "disagree": 0}, "on_each_pair's_order": {"agree": 2, "disagree": 0, "too_close_to_tell": 1}, "mean_difference": 0.06, "mean_absolute_difference_as_percent_of_the_mean_size": 5.2, "mean_absolute_difference_in_changes_between_members_as_percent_of_their_mean_size": 12.5}}}, {"quantity": "activation energy of that mover's dilute flux in the easiest direction less the perfect crystal's, in eV (with the segregation energy counted)", "methods_and_checks": ["r²SCAN forms and saddles in the DFT code, from a learned potential's search, with the other methods as single points on those structures, scaled to their own lattices. They're at 0 K, with one defect in a small periodic cell. Each activation energy counts from the lowest state in its own cell, so a boundary that binds the mover can have a higher one than the crystal and still carry more. H, B, C, N and O were made to travel only as interstitials. This sort missed its lab check, of activation energies in metals. Differences between guests in one metal were off by 0.41 eV, or 148% of their measured size. Differences between metals' self-diffusion were off by 0.50 eV, or 54% of their measured size. Most guests' measurements are of the triple product, which includes segregation, and were compared with the route's top over the guest in the perfect crystal. The median of three of our higher-energy boundaries stood for a polycrystal. Each was taken in its easiest direction, though a real polycrystal needs the harder ones too."], "members": [{"member": "Σ11 (113)[1-10] symmetric tilt boundary", "r²SCAN": -1.57, "PBEsol": -1.73, "RPBE": -1.5}, {"member": "Σ5 (210)[001] symmetric tilt boundary", "r²SCAN": -2.03, "PBEsol": -2.25, "RPBE": -1.98}, {"member": "Σ5 (310)[001] symmetric tilt boundary", "r²SCAN": -1.96, "PBEsol": -2.37, "RPBE": -1.92}], "agreement": {"margin": 0.05, "all methods": {"on_each_member's_sign": {"agree": 3, "disagree": 0}, "on_each_pair's_order": {"agree": 2, "disagree": 1}}, "PBEsol against r²SCAN": {"on_each_member's_sign": {"agree": 3, "disagree": 0}, "on_each_pair's_order": {"agree": 2, "disagree": 1}, "mean_difference": -0.263, "mean_absolute_difference_as_percent_of_the_mean_size": 14.2, "mean_absolute_difference_in_changes_between_members_as_percent_of_their_mean_size": 54.3}, "RPBE against r²SCAN": {"on_each_member's_sign": {"agree": 3, "disagree": 0}, "on_each_pair's_order": {"agree": 3, "disagree": 0}, "mean_difference": 0.0533, "mean_absolute_difference_as_percent_of_the_mean_size": 2.9, "mean_absolute_difference_in_changes_between_members_as_percent_of_their_mean_size": 6.5}}}]}